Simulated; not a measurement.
{"formula": "SrNi2P3", "space_group": "P2_1/c", "property": "effective masses", "method": {"name": "r²SCAN without spin–orbit coupling or phonons, as the bare bands' conductivity masses, averaged over each edge's carriers at 300 K", "program": "The DFT code and BoltzTraP2 26.3.1", "known_error": "Our tests don't cover masses that fail their checks, or that are from a gap under 0.1 eV."}, "notes": ["Carrier masses, by BoltzTraP2 on the DFT code's bands in r²SCAN without spin–orbit coupling, whose gap is 0.08 eV. They are averaged over the carriers in all of a band edge's valleys at 300 K, with one relaxation time. Below, k is in the reciprocal axes of the conventional cell. The figures in these notes are only a guide, and aren't given as values."], "caution": "Some of these results are doubtful; see the notes after them.", "values": {"electron_mass_mₑ": null, "hole_mass_mₑ": null}, "structure": {"cell": {"a": 8.059, "b": 5.467, "c": 10.714, "beta": 107.16}, "sites": [["Sr", "4e", 0.2438, 0.055, 0.3508], ["Ni", "2a", 0, 0, 0], ["Ni", "2b", 0.5, 0, 0], ["Ni", "4e", 0.3366, 0.5272, 0.1645], ["P", "4e", 0.0787, 0.1262, 0.5746], ["P", "4e", 0.2726, 0.6146, 0.5733], ["P", "4e", 0.4592, 0.1745, 0.1724]], "relaxed_in": "r²SCAN", "starting_structure": "a guess, made by putting other elements into a known structure and scaling its cell"}, "ground_state": {"method": "r²SCAN", "program": "dft", "energy_above_hull_meV_per_atom": 42, "magnetic_order": "none"}, "notes_on_the_results": {"notes": ["Electrons, whose edge lies at a point near k = (0.5, 0.34, 0): 0.47 mₑ along b, 0.74 at 10° from c and 3.94 at 10° from the normal to the bc plane, with a harmonic mean of 0.80. Their density-of-states mass, with all bands and valleys, is 1.63 mₑ. At the edge's own wavevector, the next band lies 0.33 eV higher. Among the states within 0.1 eV of the edge, that vertical distance falls to about 0.07 eV.", "Holes, whose edge lies at the zone-boundary point k = (0, 0.5, 0.5): 0.55 mₑ at 8° from the normal to the bc plane, 0.58 along b and 2.72 at 8° from c, with a harmonic mean of 0.77. Their density-of-states mass, with all bands and valleys, is 2.23 mₑ. Two bands meet at the edge, to within 5 meV.", "With a gap under 0.1 eV the masses are unsure, since a slight error in the levels could close it, or change a light mass greatly.", "The remaining notes are on the crystal's structure and ground state.", "In r²SCAN, a gap as narrow as this crystal's is often half the real one, or less."]}, "run_times": {"this_property": ["r²SCAN single point with band energies, 7 runs (24 atoms, 50 k-points): from 6 s (bands at 2 k-points) to 87 s (bands at 259 k-points) on 16 vCPUs, summing to 7.0 min.", "BoltzTraP2, band interpolation and Boltzmann transport (24 atoms, 8 bands, 794 irreducible k-points): 20 s on 4 vCPUs (AMD EPYC).", "Together these used 1.9 vCPU-hours."]}}